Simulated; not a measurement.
{"formula": "BaCaAs2O7", "space_group": "P-1", "property": "band gap", "method": {"name": "HSE06, without phonons or spin–orbit coupling, but for the values that name the coupling", "program": "dft"}, "notes": ["Coordinates of k are in the reciprocal axes of the conventional cell."], "values": {"band_gap_eV": 5.77, "gap_type": "indirect", "valence_top_at": "zone-boundary point k = (0, 0.5, −0.5)", "conduction_bottom_at": "Γ", "least_direct_gap_eV": 5.88, "least_direct_gap_at": "Γ", "band_gap_with_spin_orbit_eV": 5.77}, "structure": {"cell": {"a": 5.942, "b": 7.29, "c": 7.833, "alpha": 101.17, "beta": 90.28, "gamma": 95.83}, "sites": [["Ba", "2i", 0.22, 0.2685, 0.4336], ["Ca", "2i", 0.195, 0.1611, 0.8966], ["As", "2i", 0.2844, 0.6661, 0.8946], ["As", "2i", 0.3, 0.7704, 0.3112], ["O", "2i", 0.0824, 0.9013, 0.321], ["O", "2i", 0.0892, 0.8181, 0.8868], ["O", "2i", 0.2212, 0.4514, 0.7776], ["O", "2i", 0.2705, 0.6132, 0.1075], ["O", "2i", 0.2817, 0.6375, 0.462], ["O", "2i", 0.4499, 0.1015, 0.681], ["O", "2i", 0.4549, 0.233, 0.1254]], "relaxed_in": "r²SCAN", "starting_structure": "a guess, made by putting other elements into another crystal's structure, and relaxing or resizing it with learned potentials"}, "ground_state": {"method": "r²SCAN", "program": "dft", "energy_above_hull_meV_per_atom": 0, "band_gap_eV": 4.56, "magnetic_order": "none"}, "notes_on_the_results": {"notes": ["Spin–orbit coupling doesn't change the gap in r²SCAN on this structure, and so is taken not to change HSE06's."], "on_the_method": {"known_error": "In our tests on crystals other than halides to which it gave 4 to 6 eV, HSE06 missed 14 measured band gaps by 0.4 eV on average, nearly always too narrow, and 28 edges of absorption by as much, either way."}}, "run_times": {"this_property": ["HSE06 single point with band energies (22 atoms, 18 k-points, bands at 6 k-points): 30 s on 16 vCPUs (AMD EPYC).", "r²SCAN+SOC single point with band energies (22 atoms, 36 k-points, with a search for the band edges over many further k-points): 30 s on 16 vCPUs (AMD EPYC).", "Together these used 16 vCPU-minutes.", "Of these, the runs added for a study of the band edges with spin–orbit coupling (methods run: r²SCAN+SOC) used 8.0 vCPU-minutes.", "A calculation may also rest on runs that weren't added for it."]}}